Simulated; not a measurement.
{"material": "P6₃/mmc Ti(10-11) on I-42d ZnSnAs₂(110)", "family": "metals on semiconductors and insulators", "design": {"substrate": "ZnSnAs2", "film": "Ti", "fit": 1}, "method": "One abrupt interface between two stoichiometric slabs in vacuum, at 0 K, with the film strained to the substrate. Indices are on the axes of each space group's standard setting. Each crystal was relaxed beforehand in r²SCAN+rVV10 in VASP. The learned potential PET-MAD ranked its faces and endings, and with D3 chose the arrangement, and but for magnetic metals and some other magnets set the film's thinning and inner displacements and each slab's far face, which DFT holds as they are. r²SCAN+rVV10 in our DFT code (PAW, 480 eV, dipole correction) relaxed up to 6 Å on each side of the interface, and the same atoms of each slab alone, for up to three pairs of endings. The values are those of the pair with the highest work of separation less the cost of its two cuts, which is the potential's less what the bare slabs gain in DFT. Band edges are those of the unstrained bulk crystals in HSE06, plus any spin–orbit shift from r²SCAN in VASP, lined up by the atoms' potentials in each slab's middle, and followed to the interface along any field there.", "check_against_measurements": {"summary": "The barriers were compared with published measurements on 249 pairs, whatever face was measured and with a pair's two barriers related by its measured gap, and were 0.45 eV off for electrons and 0.53 for holes (root mean square), with the largest misses on wide gaps. Their differences between two substrates under one metal beat predicting none, though for electrons only narrowly without the gaps of over 5 eV, but those between two metals on one substrate didn't: they were 0.44 eV off against 0.38, though 70% of those measured at 0.2 eV or more had the right sign. The works were compared with those of 62 pairs, mostly from liquid drops on ceramics or glass and then raised by 28% (the median by which the solid metals' calculated surface energies exceed their liquids' measured surface tensions), and were 0.76 J/m² too high on average, most of all on nitrides, SiC and diamond, and their differences were worse than predicting none (1.04 against 0.54 J/m²). The dipole is unchecked. Where two metals' barriers were calculated to differ by 0.65 eV or more, the measured difference was typically a third of that, so a ranking of metals is the calculation's, and may not hold in real contacts. The 25 electron barriers that were calculated at 0.6 eV or less, with 1.5 eV or more for holes, were 0.5 eV too low on average. About a fifth of the library was added after this comparison: most of its magnets, ordered alloys and semimetals, every crystal of over 24 atoms, and those with Pr, Nd or a noble gas. Eleven electron barriers with those metals, seven of them Cr's, were then 0.77 eV off, or 0.43 without Cr on BN, which was 2.2 eV too low. Three more were stopped unfinished.", "properties": {"electron barrier": {"bar": "missed, with an error in a change of substrate of 0.63 eV, against a bar of 0.40 and 1.31 for predicting no change", "least_change_taken_as_resolved": "0.65 eV"}, "hole barrier": {"bar": "missed, with an error in a change of substrate of 0.80 eV, against a bar of 0.40 and 1.71 for predicting no change", "least_change_taken_as_resolved": "0.8 eV"}}, "failed": {"a barrier's change between two metals on one substrate": "an error of 0.44 eV, against a bar of 0.40 and 0.38 for predicting no change", "work of separation": "an error in a change of 1.04 J/m², against a bar of 0.45 and 0.54 for predicting no change"}}, "known_limit": "Against measurements of liquid metals on crystals with a gap, this method's works of separation did worse than predicting no change. They are those of ideal, clean faces, and can be many times the measured ones, above all on diamond, SiC and nitrides. Our DFT code often warns that a k-mesh, which is shifted off Γ, lacks the crystal's symmetry. For 107 bulk crystals with that warning, the HSE06 gaps were within 0.1 eV of VASP's. Its effect on the slabs is untested.", "warnings": ["Nothing tests how far the two crystals would react in time, or whether this interface could be grown. Other faces, endings or oxygen contents can give very different values."], "caution": "Some of these results are doubtful; see the notes after them.", "substrate": {"formula": "ZnSnAs2", "space_group": "I-42d", "lattice_lengths_A": [5.851, 5.851, 11.709], "face": "(110)", "cells_in_the_ending": 1, "outer_planes_before_relaxing": "ZnSnAs₂, ZnSnAs₂ at 2.2 Å", "on_the_relaxed_bare_face": "each element's outermost atom lies at a depth of 0.0 Å for As, 0.7 Å for Sn and 0.8 Å for Zn", "hse06_gap_eV": 0.64, "r2scan_rvv10_gap_without_spin_orbit_coupling_eV": 0.35, "spin_orbit_coupling_included": true, "bare_ionisation_energy_eV": 5.12, "bare_electron_affinity_eV": 4.48}, "film": {"formula": "Ti", "space_group": "P6_3/mmc", "lattice_lengths_A": [2.93, 2.93, 4.638], "face": "(10-11)", "cells_in_the_ending": 1, "outer_planes_before_relaxing": "Ti, Ti at 0.4 Å, Ti at 2.2 Å, Ti at 2.6 Å", "note": "The lattice lengths are the unstrained crystal's, and the bare levels the strained film's.", "bare_work_function_eV": 3.9}, "fit": "6 cells of Ti(10-11) on 2 of ZnSnAs₂(110), with [01-1-1] along [1-11], in 96.9 Å² and 160 atoms; the film is strained by +4.5% and −0.2% in the plane and −2.4% along its normal", "values": {"electron_barrier_eV": 0.15, "hole_barrier_eV": 0.5, "work_of_separation_J_per_m2": 2.92, "shortest_distance_across_A": 2.48, "interface_dipole_eV": -0.73}, "standard_errors": {"electron_barrier_eV": 0.2, "hole_barrier_eV": 0.2, "interface_dipole_eV": 0.2}, "definitions": {"electron_barrier_eV": "The substrate's conduction edge less the Fermi level.", "hole_barrier_eV": "The Fermi level less the substrate's valence edge.", "work_of_separation_J_per_m2": "The energy to part the interface into two relaxed slabs, with the film still strained.", "shortest_distance_across_A": "The shortest distance between an atom of the substrate and one of the film.", "interface_dipole_eV": "How far joining raises the film's levels against the substrate's, from where a common vacuum level puts them.", "standard_errors": "Rough allowances for tied endings, a field in a slab, charge in r²SCAN's bands or a semimetal's gap on the k-mesh. They aren't statistical, and leave out the method's own error."}, "search": ["the learned potential PET-MAD, with D3's dispersion, relaxed 32 placings, and has a work of separation of 3.04 J/m² for this one", "ZnSnAs₂ ends, before relaxing and in one cell of its face, in ZnSnAs₂, ZnSnAs₂ at 2.2 Å", "Ti ends, before relaxing and in one cell of its face, in Ti, Ti at 0.4 Å, Ti at 2.2 Å, Ti at 2.6 Å"], "other_endings": [], "bonding": "shortest distance across 2.48 Å (Ti–As, the film's atom first); contacts within 1.17 times their covalent radii and 0.7 Å of both atoms' shortest: Ti–As 23.7 per nm² at 2.48–2.97 Å, Ti–Zn 9.3 per nm² at 2.63–3.23 Å, Ti–Sn 10.3 per nm² at 2.71–3.15 Å", "structure": {"cell_A": [[7.169, 0.0, 0.0], [2.381, 13.514, 0.0], [0.0, 0.0, 48.0]], "symbols": "As Zn Sn As As Zn Sn As As Zn Sn As As Zn Sn As As Zn Sn As As Zn Sn As As Zn Sn As As Zn Sn As As Zn Sn As As Zn Sn As As Zn Sn As As Zn Sn As As Zn Sn As As Zn Sn As As Zn Sn As As Zn Sn As As Zn Sn As As Zn Sn As As Zn Sn As As Zn Sn As As Zn Sn As As Zn Sn As Ti Ti Ti Ti Ti Ti Ti Ti Ti Ti Ti Ti Ti Ti Ti Ti Ti Ti Ti Ti Ti Ti Ti Ti Ti Ti Ti Ti Ti Ti Ti Ti Ti Ti Ti Ti Ti Ti Ti Ti Ti Ti Ti Ti Ti Ti Ti Ti Ti Ti Ti Ti Ti Ti Ti Ti Ti Ti Ti Ti Ti Ti Ti Ti Ti Ti Ti Ti Ti Ti Ti Ti", "substrate_atoms": 88, "positions_from_the_learned_potential_A": [[4.86, 4.08, 7.24], [2.67, 3.09, 7.9], [2.76, 13.34, 7.87], [2.6, 0.79, 7.18], [1.25, 4.32, 9.42], [3.51, 0.04, 9.36], [5.98, 3.35, 9.49], [5.87, 0.74, 9.62], [2.34, 0.76, 11.45], [2.39, 13.5, 11.59], [2.39, 3.39, 11.57], [4.85, 4.29, 11.68], [6.03, 0.92, 13.54], [5.97, 3.38, 13.64], [3.58, 0.0, 13.64], [1.14, 4.14, 13.74], [4.72, 4.14, 15.61], [2.39, 3.38, 15.71], [0.0, 0.0, 15.71], [2.45, 0.92, 15.8], [1.25, 4.3, 17.68], [5.97, 13.51, 17.77], [5.97, 3.38, 17.77], [5.92, 0.77, 17.87], [2.33, 0.77, 19.75], [0.0, 0.0, 19.84], [2.39, 3.38, 19.84], [4.83, 4.3, 19.94], [6.03, 0.92, 21.81], [5.97, 3.38, 21.91], [3.58, 0.0, 21.91], [1.14, 4.14, 22.01], [4.63, 4.23, 23.78], [2.36, 3.39, 23.96], [2.4, 13.44, 23.96], [2.42, 0.94, 24.1], [1.26, 4.24, 26.03], [1.33, 6.75, 25.92], [5.92, 3.4, 25.84], [5.85, 0.8, 26.05], [5.44, 13.04, 28.32], [6.63, 0.96, 28.3], [1.8, 2.53, 28.2], [5.09, 3.86, 28.36], [2.46, 10.83, 7.24], [7.45, 9.85, 7.9], [5.15, 6.59, 7.87], [7.38, 7.55, 7.18], [6.02, 11.08, 9.42], [8.28, 6.8, 9.36], [3.59, 10.11, 9.49], [3.48, 7.49, 9.62], [7.12, 7.52, 11.45], [4.78, 6.75, 11.59], [7.17, 10.14, 11.57], [2.46, 11.05, 11.68], [3.64, 7.68, 13.54], [3.58, 10.14, 13.64], [1.19, 6.76, 13.64], [5.91, 10.9, 13.74], [2.33, 10.9, 15.61], [7.16, 10.14, 15.71], [4.77, 6.76, 15.71], [7.22, 7.68, 15.8], [6.02, 11.06, 17.68], [1.19, 6.76, 17.77], [3.58, 10.14, 17.77], [3.52, 7.52, 17.87], [7.11, 7.52, 19.75], [4.77, 6.76, 19.84], [7.16, 10.14, 19.84], [2.44, 11.06, 19.94], [3.64, 7.68, 21.81], [3.58, 10.14, 21.91], [1.19, 6.76, 21.91], [5.91, 10.9, 22.01], [2.45, 10.83, 24.03], [7.32, 10.12, 23.83], [4.76, 6.83, 23.99], [7.23, 7.69, 24.08], [5.99, 10.94, 25.61], [5.96, 13.35, 25.93], [3.57, 10.21, 26.48], [3.59, 7.54, 26.19], [1.28, 6.98, 29.43], [4.87, 6.72, 28.07], [6.67, 10.21, 27.98], [9.1, 12.14, 29.37], [5.89, 11.44, 40.82], [3.01, 11.01, 40.39], [2.58, 8.81, 38.83], [4.92, 10.63, 38.36], [2.6, 10.73, 36.62], [4.91, 12.53, 36.2], [4.57, 10.38, 34.45], [8.87, 9.93, 34.08], [4.5, 12.17, 32.32], [3.76, 9.54, 31.9], [8.77, 9.61, 29.89], [4.13, 10.86, 29.48], [1.51, 0.18, 40.82], [8.19, 13.26, 40.39], [7.76, 11.06, 38.83], [2.93, 12.88, 38.36], [7.78, 12.98, 36.62], [0.54, 1.27, 36.2], [2.58, 12.63, 34.45], [6.94, 12.16, 33.88], [0.47, 1.25, 32.56], [9.01, 11.59, 31.88], [6.61, 12.05, 30.33], [6.03, 0.59, 30.93], [6.69, 2.43, 40.82], [3.81, 2.0, 40.39], [5.77, 13.31, 38.83], [5.72, 1.62, 38.36], [3.4, 1.72, 36.62], [5.71, 3.52, 36.2], [5.37, 1.37, 34.45], [2.52, 0.85, 34.23], [5.27, 3.22, 32.16], [3.76, 0.71, 32.05], [1.55, 0.3, 30.17], [4.13, 1.78, 29.56], [4.7, 4.69, 40.82], [1.82, 4.25, 40.39], [1.39, 2.05, 38.83], [3.73, 3.87, 38.36], [1.41, 3.97, 36.62], [3.72, 5.77, 36.2], [3.38, 3.62, 34.45], [7.68, 3.3, 34.06], [3.39, 5.51, 32.35], [2.41, 2.99, 31.65], [7.05, 2.99, 30.09], [2.77, 4.82, 29.62], [2.7, 6.94, 40.82], [7.0, 6.51, 40.39], [6.57, 4.3, 38.83], [1.74, 6.12, 38.36], [6.59, 6.23, 36.62], [1.73, 8.02, 36.2], [1.39, 5.87, 34.45], [5.7, 5.35, 34.05], [8.51, 7.9, 32.13], [7.79, 5.17, 31.64], [5.4, 5.45, 30.31], [7.4, 5.05, 28.2], [7.88, 9.19, 40.82], [5.0, 8.76, 40.39], [4.57, 6.56, 38.83], [6.91, 8.37, 38.36], [4.6, 8.48, 36.62], [6.9, 10.28, 36.2], [6.56, 8.12, 34.45], [3.61, 7.66, 34.08], [6.64, 9.95, 32.19], [5.67, 7.32, 32.22], [3.59, 7.47, 30.4], [6.28, 8.28, 29.89]], "relaxed_positions_A": [[4.86, 4.08, 7.24], [2.67, 3.09, 7.9], [2.76, 13.34, 7.87], [2.6, 0.79, 7.18], [1.25, 4.32, 9.42], [3.51, 0.04, 9.36], [5.98, 3.35, 9.49], [5.87, 0.74, 9.62], [2.34, 0.76, 11.45], [2.39, 13.5, 11.59], [2.39, 3.39, 11.57], [4.85, 4.29, 11.68], [6.03, 0.92, 13.54], [5.97, 3.38, 13.64], [3.58, 0.0, 13.64], [1.14, 4.14, 13.74], [4.72, 4.14, 15.61], [2.39, 3.38, 15.71], [0.0, 0.0, 15.71], [2.45, 0.92, 15.8], [1.25, 4.3, 17.68], [5.97, 13.51, 17.77], [5.97, 3.38, 17.77], [5.92, 0.77, 17.87], [2.33, 0.77, 19.75], [0.0, 0.0, 19.84], [2.39, 3.38, 19.84], [4.83, 4.3, 19.94], [6.03, 0.92, 21.81], [5.97, 3.38, 21.91], [3.58, 0.0, 21.91], [1.14, 4.14, 22.01], [4.62, 4.23, 23.77], [2.34, 3.35, 23.96], [2.4, 13.45, 23.97], [2.44, 0.92, 24.11], [1.2, 4.21, 26.03], [1.45, 6.64, 25.71], [5.85, 3.42, 25.88], [5.86, 0.82, 26.06], [5.4, 13.1, 28.32], [6.57, 1.01, 28.36], [1.83, 2.61, 28.34], [5.15, 3.85, 28.46], [2.46, 10.83, 7.24], [7.45, 9.85, 7.9], [5.15, 6.59, 7.87], [7.38, 7.55, 7.18], [6.02, 11.08, 9.42], [8.28, 6.8, 9.36], [3.59, 10.11, 9.49], [3.48, 7.49, 9.62], [7.12, 7.52, 11.45], [4.78, 6.75, 11.59], [7.17, 10.14, 11.57], [2.46, 11.05, 11.68], [3.64, 7.68, 13.54], [3.58, 10.14, 13.64], [1.19, 6.76, 13.64], [5.91, 10.9, 13.74], [2.33, 10.9, 15.61], [7.16, 10.14, 15.71], [4.77, 6.76, 15.71], [7.22, 7.68, 15.8], [6.02, 11.06, 17.68], [1.19, 6.76, 17.77], [3.58, 10.14, 17.77], [3.52, 7.52, 17.87], [7.11, 7.52, 19.75], [4.77, 6.76, 19.84], [7.16, 10.14, 19.84], [2.44, 11.06, 19.94], [3.64, 7.68, 21.81], [3.58, 10.14, 21.91], [1.19, 6.76, 21.91], [5.91, 10.9, 22.01], [2.49, 10.84, 24.03], [7.36, 10.15, 23.82], [4.77, 6.82, 23.99], [7.24, 7.71, 24.06], [6.03, 10.88, 25.66], [6.0, 13.29, 25.94], [3.58, 10.24, 26.52], [3.62, 7.54, 26.21], [1.27, 6.92, 29.64], [4.88, 6.78, 28.14], [6.59, 10.18, 28.07], [9.09, 12.11, 29.43], [5.93, 11.48, 40.99], [3.05, 11.05, 40.56], [2.63, 8.85, 39.0], [4.96, 10.67, 38.54], [2.65, 10.77, 36.8], [4.95, 12.57, 36.38], [4.62, 10.41, 34.62], [8.88, 9.99, 34.24], [4.47, 12.25, 32.46], [3.73, 9.58, 32.04], [8.8, 9.56, 29.93], [4.14, 10.82, 29.56], [1.56, 0.22, 40.99], [8.23, 13.3, 40.56], [7.8, 11.1, 39.0], [2.97, 12.92, 38.54], [7.82, 13.02, 36.8], [0.58, 1.31, 36.38], [2.62, 12.67, 34.62], [6.98, 12.19, 34.05], [0.42, 1.18, 32.75], [8.99, 11.61, 31.97], [6.56, 12.1, 30.37], [6.08, 0.6, 30.92], [6.73, 2.47, 40.99], [3.86, 2.04, 40.56], [5.81, 13.35, 39.0], [5.77, 1.66, 38.54], [3.45, 1.76, 36.8], [5.76, 3.56, 36.38], [5.42, 1.4, 34.62], [2.57, 0.9, 34.34], [5.26, 3.27, 32.29], [3.86, 0.67, 32.16], [1.56, 0.32, 30.18], [4.13, 1.92, 29.79], [4.74, 4.72, 40.99], [1.86, 4.29, 40.56], [1.44, 2.09, 39.0], [3.77, 3.91, 38.54], [1.46, 4.01, 36.8], [3.76, 5.81, 36.38], [3.43, 3.66, 34.62], [7.66, 3.31, 34.2], [3.42, 5.51, 32.52], [2.37, 2.97, 31.85], [7.04, 3.0, 30.23], [2.81, 4.77, 29.84], [2.75, 6.98, 40.99], [7.04, 6.55, 40.56], [6.61, 4.34, 39.0], [1.78, 6.16, 38.54], [6.63, 6.27, 36.8], [1.77, 8.06, 36.38], [1.43, 5.91, 34.62], [5.73, 5.41, 34.2], [8.51, 7.96, 32.32], [7.76, 5.18, 31.81], [5.43, 5.52, 30.38], [7.42, 5.06, 28.26], [7.92, 9.23, 40.99], [5.05, 8.8, 40.56], [4.62, 6.6, 39.0], [6.96, 8.41, 38.54], [4.64, 8.52, 36.8], [6.95, 10.32, 36.38], [6.61, 8.16, 34.62], [3.62, 7.7, 34.21], [6.62, 10.04, 32.34], [5.66, 7.35, 32.33], [3.61, 7.5, 30.53], [6.29, 8.31, 30.0]], "largest_force_eV_per_A": 0.077}, "notes_on_the_results": {"warnings": ["The Fermi level has reached r²SCAN's own conduction band, whose carriers hold it back, so the barriers are less sure. The edges are read just behind the relaxed atoms.", "The joined cell has rearranged, moving an atom of As in ZnSnAs₂ by 2.2 Å and an atom of Ti in Ti by 2.5 Å, and another search could end elsewhere.", "The crystals have begun to react or mix, and the values include that. These atoms have lost at least half of their shortest bonds to their own crystal, and are bonded to the other: 1 As of ZnSnAs₂ (from Zn to Ti), 1 As of ZnSnAs₂ (from Sn to Ti) and 1 Ti of Ti (from Ti to As)."]}, "run_times": ["structure search with the learned potential PET-MAD and D3 (160 atoms): 496 s on 16 vCPUs (AMD EPYC).", "r²SCAN+rVV10 potentials and edges of a bulk crystal in our DFT code (8 atoms): 6 s on 16 vCPUs (AMD EPYC).", "HSE06 band edges of a bulk crystal in our DFT code (8 atoms): 9 s on 16 vCPUs (AMD EPYC).", "r²SCAN+rVV10 relaxation of a slab in our DFT code, 3 runs (72 to 160 atoms): 77 to 1,544 s each on 16 vCPUs (AMD EPYC).", "r²SCAN+rVV10 single point of a slab in our DFT code (160 atoms): 517 s on 60 vCPUs (AMD EPYC).", "r²SCAN+rVV10 single point of a slab in our DFT code, 2 runs (72 to 88 atoms): 250 to 286 s each on 16 vCPUs (AMD EPYC, Intel Xeon)."]}